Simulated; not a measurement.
{"series": "On ScF₃(100) at its fivefold site, one Sc atom takes one py after another", "what_changes": "their number", "about": "These values are gathered from the members' own records, and the series may have further members that aren't given here. A pair of members is compared in the methods that have both. The methods disagree on it if two put it in opposite orders, each by more than any stated margin, and it's otherwise too close to tell if one is within that margin. Signs are counted likewise. A percentage is null where the mean size is within the margin. Agreement between methods doesn't show that they're right.", "quantities": [{"quantity": "the energy to take up the last ligand, in eV", "methods_and_checks": ["A model of a step in thermal atomic layer etching. Materials and reagents are varied systematically, so this pair needn't be a known or workable etch. Each value is the energy of its equation's right side less the left, so a large positive one is a very unfavourable step. What isn't in square brackets is a gas. Each gas is the one written molecule, though some would condense or form dimers, as those of Al and Ga do strongly. Plane-wave PAW DFT, with no zero-point terms. Learned potentials proposed the structures, r²SCAN+rVV10 converged them, and any other method is a single point on those. RPBE has no dispersion term, so can put a state that dispersion binds, as it does a large adsorbed molecule, far too high. This sort of step hasn't been checked against measurements on surfaces. With two or more ligands on the atom, one search alone can miss a far lower form. "], "members": [{"member": "1", "note": "[surface] + pyridine → [Sc with 1 py]. py is pyridine. Its own record lists a doubt.", "r²SCAN+rVV10": -1.84, "HSE06-D3(BJ)": -1.81, "rev-vdW-DF2": -1.65, "RPBE": -0.93, "ωB97M-V": -1.85}, {"member": "2", "note": "[Sc with 1 py] + pyridine → [Sc with 2 py]. py is pyridine. By a learned potential, the surface with 2 py on its Sc atom is metastable by about 1.2 eV. Its own record lists a doubt.", "r²SCAN+rVV10": -0.45, "HSE06-D3(BJ)": -0.21, "rev-vdW-DF2": -0.23, "RPBE": 0.98, "ωB97M-V": -0.48}], "agreement": {"margin": 0.03, "all methods but RPBE": {"on_each_member's_sign": {"agree": 2, "disagree": 0}, "on_each_pair's_order": {"agree": 1, "disagree": 0}}, "all methods": {"on_each_member's_sign": {"agree": 1, "disagree": 1}, "on_each_pair's_order": {"agree": 1, "disagree": 0}}, "HSE06-D3(BJ) against r²SCAN+rVV10": {"on_each_member's_sign": {"agree": 2, "disagree": 0}, "on_each_pair's_order": {"agree": 1, "disagree": 0}, "mean_difference": 0.135, "mean_absolute_difference_as_percent_of_the_mean_size": 11.8, "mean_absolute_difference_in_changes_between_members_as_percent_of_their_mean_size": 15.1}, "rev-vdW-DF2 against r²SCAN+rVV10": {"on_each_member's_sign": {"agree": 2, "disagree": 0}, "on_each_pair's_order": {"agree": 1, "disagree": 0}, "mean_difference": 0.205, "mean_absolute_difference_as_percent_of_the_mean_size": 17.9, "mean_absolute_difference_in_changes_between_members_as_percent_of_their_mean_size": 2.2}, "ωB97M-V against r²SCAN+rVV10": {"on_each_member's_sign": {"agree": 2, "disagree": 0}, "on_each_pair's_order": {"agree": 1, "disagree": 0}, "mean_difference": -0.02, "mean_absolute_difference_as_percent_of_the_mean_size": 1.7, "mean_absolute_difference_in_changes_between_members_as_percent_of_their_mean_size": 1.4}, "RPBE against r²SCAN+rVV10": {"on_each_member's_sign": {"agree": 1, "disagree": 1}, "on_each_pair's_order": {"agree": 1, "disagree": 0}, "mean_difference": 1.17, "mean_absolute_difference_as_percent_of_the_mean_size": 102.2, "mean_absolute_difference_in_changes_between_members_as_percent_of_their_mean_size": 37.4}}}, {"quantity": "the energy for the atom to leave with its ligands, in eV", "methods_and_checks": ["A model of a step in thermal atomic layer etching. Materials and reagents are varied systematically, so this pair needn't be a known or workable etch. Each value is the energy of its equation's right side less the left, so a large positive one is a very unfavourable step. What isn't in square brackets is a gas. Each gas is the one written molecule, though some would condense or form dimers, as those of Al and Ga do strongly. Plane-wave PAW DFT, with no zero-point terms. Learned potentials proposed the structures, r²SCAN+rVV10 converged them, and any other method is a single point on those. RPBE has no dispersion term, so can put a state that dispersion binds, as it does a large adsorbed molecule, far too high. This sort of step hasn't been checked against measurements on surfaces. With two or more ligands on the atom, one search alone can miss a far lower form. "], "members": [{"member": "1", "note": "[Sc with 1 py] → [vacancy] + ScF₃(py). In r²SCAN+rVV10 the vacancy can heal by 0.5 eV. Its own record lists a doubt.", "r²SCAN+rVV10": 5.27, "HSE06-D3(BJ)": 5.75, "rev-vdW-DF2": 4.9, "RPBE": 4.25, "ωB97M-V": 5.35}, {"member": "2", "note": "[Sc with 2 py] → [vacancy] + ScF₃(py)₂. By a learned potential, the surface with 2 py on its Sc atom is metastable by about 1.2 eV. In r²SCAN+rVV10 the vacancy can heal by 0.5 eV. Its own record lists a doubt.", "r²SCAN+rVV10": 4.62, "HSE06-D3(BJ)": 4.93, "rev-vdW-DF2": 4.16, "RPBE": 2.66, "ωB97M-V": 4.73}], "agreement": {"margin": 0.03, "all methods but RPBE": {"on_each_member's_sign": {"agree": 2, "disagree": 0}, "on_each_pair's_order": {"agree": 1, "disagree": 0}}, "all methods": {"on_each_member's_sign": {"agree": 2, "disagree": 0}, "on_each_pair's_order": {"agree": 1, "disagree": 0}}, "HSE06-D3(BJ) against r²SCAN+rVV10": {"on_each_member's_sign": {"agree": 2, "disagree": 0}, "on_each_pair's_order": {"agree": 1, "disagree": 0}, "mean_difference": 0.395, "mean_absolute_difference_as_percent_of_the_mean_size": 8.0, "mean_absolute_difference_in_changes_between_members_as_percent_of_their_mean_size": 26.2}, "rev-vdW-DF2 against r²SCAN+rVV10": {"on_each_member's_sign": {"agree": 2, "disagree": 0}, "on_each_pair's_order": {"agree": 1, "disagree": 0}, "mean_difference": -0.415, "mean_absolute_difference_as_percent_of_the_mean_size": 8.4, "mean_absolute_difference_in_changes_between_members_as_percent_of_their_mean_size": 13.8}, "ωB97M-V against r²SCAN+rVV10": {"on_each_member's_sign": {"agree": 2, "disagree": 0}, "on_each_pair's_order": {"agree": 1, "disagree": 0}, "mean_difference": 0.095, "mean_absolute_difference_as_percent_of_the_mean_size": 1.9, "mean_absolute_difference_in_changes_between_members_as_percent_of_their_mean_size": 4.6}, "RPBE against r²SCAN+rVV10": {"on_each_member's_sign": {"agree": 2, "disagree": 0}, "on_each_pair's_order": {"agree": 1, "disagree": 0}, "mean_difference": -1.49, "mean_absolute_difference_as_percent_of_the_mean_size": 30.1, "mean_absolute_difference_in_changes_between_members_as_percent_of_their_mean_size": 144.6}}}, {"quantity": "the energy of the whole removal from this site, in eV", "methods_and_checks": ["A model of a step in thermal atomic layer etching. Materials and reagents are varied systematically, so this pair needn't be a known or workable etch. Each value is the energy of its equation's right side less the left, so a large positive one is a very unfavourable step. What isn't in square brackets is a gas. Each gas is the one written molecule, though some would condense or form dimers, as those of Al and Ga do strongly. Plane-wave PAW DFT, with no zero-point terms. Learned potentials proposed the structures, r²SCAN+rVV10 converged them, and any other method is a single point on those. RPBE has no dispersion term, so can put a state that dispersion binds, as it does a large adsorbed molecule, far too high. This sort of step hasn't been checked against measurements on surfaces. With two or more ligands on the atom, one search alone can miss a far lower form. "], "members": [{"member": "1", "note": "[surface] + pyridine → [vacancy] + ScF₃(py). In r²SCAN+rVV10 the vacancy can heal by 0.5 eV. Its own record lists a doubt.", "r²SCAN+rVV10": 3.43, "HSE06-D3(BJ)": 3.94, "rev-vdW-DF2": 3.25, "RPBE": 3.32, "ωB97M-V": 3.5}, {"member": "2", "note": "[surface] + 2 pyridine → [vacancy] + ScF₃(py)₂. In r²SCAN+rVV10 the vacancy can heal by 0.5 eV. Its own record lists a doubt.", "r²SCAN+rVV10": 2.32, "HSE06-D3(BJ)": 2.91, "rev-vdW-DF2": 2.28, "RPBE": 2.7, "ωB97M-V": 2.41}], "agreement": {"margin": 0.03, "all methods but RPBE": {"on_each_member's_sign": {"agree": 2, "disagree": 0}, "on_each_pair's_order": {"agree": 1, "disagree": 0}}, "all methods": {"on_each_member's_sign": {"agree": 2, "disagree": 0}, "on_each_pair's_order": {"agree": 1, "disagree": 0}}, "HSE06-D3(BJ) against r²SCAN+rVV10": {"on_each_member's_sign": {"agree": 2, "disagree": 0}, "on_each_pair's_order": {"agree": 1, "disagree": 0}, "mean_difference": 0.55, "mean_absolute_difference_as_percent_of_the_mean_size": 19.1, "mean_absolute_difference_in_changes_between_members_as_percent_of_their_mean_size": 7.2}, "rev-vdW-DF2 against r²SCAN+rVV10": {"on_each_member's_sign": {"agree": 2, "disagree": 0}, "on_each_pair's_order": {"agree": 1, "disagree": 0}, "mean_difference": -0.11, "mean_absolute_difference_as_percent_of_the_mean_size": 3.8, "mean_absolute_difference_in_changes_between_members_as_percent_of_their_mean_size": 12.6}, "ωB97M-V against r²SCAN+rVV10": {"on_each_member's_sign": {"agree": 2, "disagree": 0}, "on_each_pair's_order": {"agree": 1, "disagree": 0}, "mean_difference": 0.08, "mean_absolute_difference_as_percent_of_the_mean_size": 2.8, "mean_absolute_difference_in_changes_between_members_as_percent_of_their_mean_size": 1.8}, "RPBE against r²SCAN+rVV10": {"on_each_member's_sign": {"agree": 2, "disagree": 0}, "on_each_pair's_order": {"agree": 1, "disagree": 0}, "mean_difference": 0.135, "mean_absolute_difference_as_percent_of_the_mean_size": 8.5, "mean_absolute_difference_in_changes_between_members_as_percent_of_their_mean_size": 44.1}}}, {"quantity": "the energy of the whole removal from the bulk crystal, in eV", "methods_and_checks": ["A model of a step in thermal atomic layer etching. Materials and reagents are varied systematically, so this pair needn't be a known or workable etch. Each value is the energy of its equation's right side less the left, so a large positive one is a very unfavourable step. What isn't in square brackets is a gas. Each gas is the one written molecule, though some would condense or form dimers, as those of Al and Ga do strongly. Plane-wave PAW DFT, with no zero-point terms. Learned potentials proposed the structures, r²SCAN+rVV10 converged them, and any other method is a single point on those. RPBE has no dispersion term, so can put a state that dispersion binds, as it does a large adsorbed molecule, far too high. This sort of step hasn't been checked against measurements on surfaces. With two or more ligands on the atom, one search alone can miss a far lower form. "], "members": [{"member": "1", "note": "[Sc's share of the crystal] + pyridine → ScF₃(py). Its own record lists a doubt.", "r²SCAN+rVV10": 2.15, "HSE06-D3(BJ)": 2.11, "rev-vdW-DF2": 1.73, "RPBE": 1.23, "ωB97M-V": 2.19}, {"member": "2", "note": "[Sc's share of the crystal] + 2 pyridine → ScF₃(py)₂. Its own record lists a doubt.", "r²SCAN+rVV10": 1.04, "HSE06-D3(BJ)": 1.08, "rev-vdW-DF2": 0.77, "RPBE": 0.61, "ωB97M-V": 1.1}], "agreement": {"margin": 0.03, "all methods but RPBE": {"on_each_member's_sign": {"agree": 2, "disagree": 0}, "on_each_pair's_order": {"agree": 1, "disagree": 0}}, "all methods": {"on_each_member's_sign": {"agree": 2, "disagree": 0}, "on_each_pair's_order": {"agree": 1, "disagree": 0}}, "HSE06-D3(BJ) against r²SCAN+rVV10": {"on_each_member's_sign": {"agree": 2, "disagree": 0}, "on_each_pair's_order": {"agree": 1, "disagree": 0}, "mean_difference": 0.0, "mean_absolute_difference_as_percent_of_the_mean_size": 2.5, "mean_absolute_difference_in_changes_between_members_as_percent_of_their_mean_size": 7.2}, "rev-vdW-DF2 against r²SCAN+rVV10": {"on_each_member's_sign": {"agree": 2, "disagree": 0}, "on_each_pair's_order": {"agree": 1, "disagree": 0}, "mean_difference": -0.345, "mean_absolute_difference_as_percent_of_the_mean_size": 21.6, "mean_absolute_difference_in_changes_between_members_as_percent_of_their_mean_size": 13.5}, "ωB97M-V against r²SCAN+rVV10": {"on_each_member's_sign": {"agree": 2, "disagree": 0}, "on_each_pair's_order": {"agree": 1, "disagree": 0}, "mean_difference": 0.05, "mean_absolute_difference_as_percent_of_the_mean_size": 3.1, "mean_absolute_difference_in_changes_between_members_as_percent_of_their_mean_size": 1.8}, "RPBE against r²SCAN+rVV10": {"on_each_member's_sign": {"agree": 2, "disagree": 0}, "on_each_pair's_order": {"agree": 1, "disagree": 0}, "mean_difference": -0.675, "mean_absolute_difference_as_percent_of_the_mean_size": 42.3, "mean_absolute_difference_in_changes_between_members_as_percent_of_their_mean_size": 44.1}}}]}